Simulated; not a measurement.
{"series": "Wet etching by water, helped by H₃PO₄, with 3 further water molecules: Ge(SiH₃)–SiH₃, with H or OH on the centre", "what_changes": "the number of OH groups on the centre", "about": "These values are gathered from the members' own records, and the series may have further members that aren't given here. A pair of members is compared in the methods that have both. The methods disagree on it if two put it in opposite orders, each by more than any stated margin, and it's otherwise too close to tell if one is within that margin. Signs are counted likewise. A percentage is null where the mean size is within the margin. Agreement between methods doesn't show that they're right.", "quantities": [{"quantity": "the free-energy barrier at 25 °C, in kJ/mol, as the largest rise from the separate reactants, their complex or an intermediate", "methods_and_checks": ["Each cluster is a free molecule, whose name gives the bond that breaks after a dash, or as atoms 1 and 2 of its SMILES, and one step's rate isn't a film's etch rate. The functionals' values are def2-TZVPD single points by PySCF 2.15.1, in SMD water unless another continuum is named, on B3LYP-D4's structures, which a learned potential proposed, and with B3LYP-D4's vibrations. Any CCSD(T) is Psi4 1.11's DLPNO, with MP2's correction to the basis limit and ωB97M-V's solvation. The separate reactants are the cluster alone, and the etchant with its waters, each at 1 mol/L but for water, which is pure. Every method's barrier is along the path whose top is the lowest found by ωB97M-V, though it may start from a minimum beside that path, and every method's highest free energy is on that same path, which needn't be the lowest by the other methods. These calculations missed their check against measurements. ωB97M-V's barriers are 13 kJ/mol (17%) off on average for molecules in water, and order 49 of 53 clearly different pairs rightly, but its differences are about as far off as the measured ones are large. Against films' etch rates it's 27 kJ/mol (30%) off for Si, Ge and their compounds, and 44 (54%) too low for metals' oxides. It orders only 24 of 35 clear pairs of films rightly, and wrongly makes nitride faster than silica in dilute HF, and Ge slower than Si in H₂O₂.", "Water's own path also runs in such a bath, so a barrier above water's doesn't mean that this etchant slows the step."], "members": [{"member": "GeH₂(SiH₃)–SiH₃", "note": "Direct.", "ωB97M-V": 207.1, "PBE0-D3(BJ)": 201.9, "r²SCAN-D4": 195.4, "LC-ωPBE-D3(BJ)": 210.8, "ωB97M-V in C-PCM": 215.8}, {"member": "GeH(SiH₃)(OH)–SiH₃", "note": "Direct.", "ωB97M-V": 168.8, "PBE0-D3(BJ)": 161.7, "r²SCAN-D4": 161.4, "LC-ωPBE-D3(BJ)": 177.3, "ωB97M-V in C-PCM": 176.0}, {"member": "Ge(SiH₃)(OH)₂–SiH₃", "note": "Direct. Its record lists a doubt.", "ωB97M-V": 174.6, "PBE0-D3(BJ)": 167.4, "r²SCAN-D4": 165.9, "LC-ωPBE-D3(BJ)": 184.5, "ωB97M-V in C-PCM": 193.2}], "agreement": {"margin": 4.0, "all methods": {"on_each_member's_sign": {"agree": 3, "disagree": 0}, "on_each_pair's_order": {"agree": 3, "disagree": 0}}, "PBE0-D3(BJ) against ωB97M-V": {"on_each_member's_sign": {"agree": 3, "disagree": 0}, "on_each_pair's_order": {"agree": 3, "disagree": 0}, "mean_difference": -6.5, "mean_absolute_difference_as_percent_of_the_mean_size": 3.5, "mean_absolute_difference_in_changes_between_members_as_percent_of_their_mean_size": 5.2}, "r²SCAN-D4 against ωB97M-V": {"on_each_member's_sign": {"agree": 3, "disagree": 0}, "on_each_pair's_order": {"agree": 3, "disagree": 0}, "mean_difference": -9.27, "mean_absolute_difference_as_percent_of_the_mean_size": 5.0, "mean_absolute_difference_in_changes_between_members_as_percent_of_their_mean_size": 11.2}, "LC-ωPBE-D3(BJ) against ωB97M-V": {"on_each_member's_sign": {"agree": 3, "disagree": 0}, "on_each_pair's_order": {"agree": 3, "disagree": 0}, "mean_difference": 7.37, "mean_absolute_difference_as_percent_of_the_mean_size": 4.0, "mean_absolute_difference_in_changes_between_members_as_percent_of_their_mean_size": 16.2}, "ωB97M-V in C-PCM against ωB97M-V": {"on_each_member's_sign": {"agree": 3, "disagree": 0}, "on_each_pair's_order": {"agree": 3, "disagree": 0}, "mean_difference": 11.5, "mean_absolute_difference_as_percent_of_the_mean_size": 6.3, "mean_absolute_difference_in_changes_between_members_as_percent_of_their_mean_size": 29.8}}}, {"quantity": "the path's highest free energy above the separate reactants at 25 °C, in kJ/mol", "methods_and_checks": ["Each cluster is a free molecule, whose name gives the bond that breaks after a dash, or as atoms 1 and 2 of its SMILES, and one step's rate isn't a film's etch rate. The functionals' values are def2-TZVPD single points by PySCF 2.15.1, in SMD water unless another continuum is named, on B3LYP-D4's structures, which a learned potential proposed, and with B3LYP-D4's vibrations. Any CCSD(T) is Psi4 1.11's DLPNO, with MP2's correction to the basis limit and ωB97M-V's solvation. The separate reactants are the cluster alone, and the etchant with its waters, each at 1 mol/L but for water, which is pure. Every method's barrier is along the path whose top is the lowest found by ωB97M-V, though it may start from a minimum beside that path, and every method's highest free energy is on that same path, which needn't be the lowest by the other methods. These calculations missed their check against measurements. ωB97M-V's barriers are 13 kJ/mol (17%) off on average for molecules in water, and order 49 of 53 clearly different pairs rightly, but its differences are about as far off as the measured ones are large. Against films' etch rates it's 27 kJ/mol (30%) off for Si, Ge and their compounds, and 44 (54%) too low for metals' oxides. It orders only 24 of 35 clear pairs of films rightly, and wrongly makes nitride faster than silica in dilute HF, and Ge slower than Si in H₂O₂.", "Water's own path also runs in such a bath, so a barrier above water's doesn't mean that this etchant slows the step."], "members": [{"member": "GeH₂(SiH₃)–SiH₃", "ωB97M-V": 207.1, "PBE0-D3(BJ)": 201.9, "r²SCAN-D4": 195.4, "LC-ωPBE-D3(BJ)": 210.8, "ωB97M-V in C-PCM": 215.8}, {"member": "GeH(SiH₃)(OH)–SiH₃", "ωB97M-V": 168.8, "PBE0-D3(BJ)": 161.7, "r²SCAN-D4": 161.4, "LC-ωPBE-D3(BJ)": 177.3, "ωB97M-V in C-PCM": 176.0}, {"member": "Ge(SiH₃)(OH)₂–SiH₃", "ωB97M-V": 174.6, "PBE0-D3(BJ)": 167.4, "r²SCAN-D4": 165.9, "LC-ωPBE-D3(BJ)": 184.5, "ωB97M-V in C-PCM": 193.2}], "agreement": {"margin": 4.0, "all methods": {"on_each_member's_sign": {"agree": 3, "disagree": 0}, "on_each_pair's_order": {"agree": 3, "disagree": 0}}, "PBE0-D3(BJ) against ωB97M-V": {"on_each_member's_sign": {"agree": 3, "disagree": 0}, "on_each_pair's_order": {"agree": 3, "disagree": 0}, "mean_difference": -6.5, "mean_absolute_difference_as_percent_of_the_mean_size": 3.5, "mean_absolute_difference_in_changes_between_members_as_percent_of_their_mean_size": 5.2}, "r²SCAN-D4 against ωB97M-V": {"on_each_member's_sign": {"agree": 3, "disagree": 0}, "on_each_pair's_order": {"agree": 3, "disagree": 0}, "mean_difference": -9.27, "mean_absolute_difference_as_percent_of_the_mean_size": 5.0, "mean_absolute_difference_in_changes_between_members_as_percent_of_their_mean_size": 11.2}, "LC-ωPBE-D3(BJ) against ωB97M-V": {"on_each_member's_sign": {"agree": 3, "disagree": 0}, "on_each_pair's_order": {"agree": 3, "disagree": 0}, "mean_difference": 7.37, "mean_absolute_difference_as_percent_of_the_mean_size": 4.0, "mean_absolute_difference_in_changes_between_members_as_percent_of_their_mean_size": 16.2}, "ωB97M-V in C-PCM against ωB97M-V": {"on_each_member's_sign": {"agree": 3, "disagree": 0}, "on_each_pair's_order": {"agree": 3, "disagree": 0}, "mean_difference": 11.5, "mean_absolute_difference_as_percent_of_the_mean_size": 6.3, "mean_absolute_difference_in_changes_between_members_as_percent_of_their_mean_size": 29.8}}}]}